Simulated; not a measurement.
{"formula": "Li5CmO5", "space_group": "C2/m", "property": "Bader charges", "method": {"name": "r²SCAN, with Bader's analysis of the density", "program": "our DFT code", "known_error": "In our tests on over 100 crystals, our DFT code's and VASP's mean charges of an element differed by 0.01 e in the median, and by about 0.3 e at most, in perchlorates, where our DFT code's match a calculation with all the electrons."}, "notes": ["Sites are numbered by element in the order of the structure's list, and are given only where an element's atoms differ by 0.05 e or more.", "A Bader charge is not an oxidation state: in a salt it's usually smaller, and in an alloy it also counts how the atoms share the space.", "Our own script averages the atoms' charges, and gives any maximum of the density on a bond between two like atoms of a non-metal or metalloid to those atoms.", "Electrons between the atoms, as in an electride, count as an atom's unless the density has a maximum there.", "The values leave out spin–orbit coupling.", "The remaining notes are on the crystal's structure and ground state.", "Nearly all the compounds of Cm from which the hull is built are copies of like elements' compounds, so a missing competing phase is likelier than usual.", "A partly filled 5f shell has several states in r²SCAN, and a calculation can end in one that is up to 0.1 eV per atom above the lowest, with another gap and another ranking of the magnetic orders.", "The ground state's moments on curium are the spins alone, without the orbital moments that spin–orbit coupling brings. The real moments on curium, and their order, may be quite different, or they may vanish.", "r²SCAN can choose the wrong magnetic order in a metal."], "caution": "The crystal's structure or ground state is in some doubt; see the notes after the results.", "values": {"mean_charges_e": {"Li": 0.9, "Cm": 2.29, "O": -1.35}, "charges_of_unlike_sites_e": {"O1": -1.33, "O2": -1.42, "O3": -1.3}, "mean_basin_volumes_Å3": {"Li": 3.4, "Cm": 14.0, "O": 17.6}}, "structure": {"cell": {"a": 9.882, "b": 4.357, "c": 5.998, "beta": 112}, "sites": [["Li", "2a", 0, 0, 0], ["Li", "4i", 0.2906, 0, 0.1672], ["Li", "4i", 0.3159, 0, 0.6355], ["Cm", "2c", 0, 0, 0.5], ["O", "2d", 0, 0.5, 0.5], ["O", "4i", 0.1493, 0, 0.3168], ["O", "4i", 0.1727, 0, 0.8249]], "relaxed_in": "r²SCAN", "starting_structure": "a guess, made by putting other elements into another crystal's structure, with its cell estimated from like compounds, by learned potentials and a fit to DFT's volumes"}, "ground_state": {"method": "r²SCAN", "program": "our DFT code", "energy_above_hull_meV_per_atom": 33, "magnetic_order": "ferromagnetic"}, "notes_on_the_results": {"notes": ["The remaining notes are on the crystal's structure and ground state.", "r²SCAN puts the filled 5f levels of curium too high and the empty ones too low, which can close a gap, and then makes its magnetic order unreliable. Such salts are usually insulators, so the real crystal may well have a gap."]}, "run_times": {"this_property": ["Our DFT code, r²SCAN single point with Bader charges (11 atoms, 960 k-points, spin-polarised): 24 s on 16 vCPUs (AMD EPYC)."]}}